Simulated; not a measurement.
{"material": "Ia-3 Tm₂O₃(110) on Fm-3m GeTe(110)", "family": "junctions of semiconductors and insulators", "design": {"substrate": "GeTe Fm-3m", "film": "Tm2O3", "fit": 1}, "method": "One abrupt interface between two stoichiometric slabs in vacuum, at 0 K, with the film strained to the substrate. Indices are on the axes of each space group's standard setting. Each crystal was relaxed beforehand in r²SCAN+rVV10 in VASP. The learned potential PET-MAD ranked its faces and endings, and with D3 chose the arrangement, and but for magnetic metals and some other magnets set the film's thinning and inner displacements and each slab's far face, which DFT holds as they are. r²SCAN+rVV10 in our DFT code (PAW, 480 eV, dipole correction) relaxed up to 6 Å on each side of the interface, and the same atoms of each slab alone, for up to three pairs of endings. The values are those of the pair with the highest work of separation less the cost of its two cuts, which is the potential's less what the bare slabs gain in DFT. Band edges are those of the unstrained bulk crystals in HSE06, plus any spin–orbit shift from r²SCAN in VASP, lined up by the atoms' potentials in each slab's middle, and followed to the interface along any field there.", "check_against_measurements": {"summary": "The valence offsets were compared with published measurements on 103 pairs, whatever face was measured, and the conduction offsets on 40, many of them derived from measured gaps. They were 0.91 and 0.93 eV off (root mean square). Half of the valence offsets were within 0.38 eV, but 19 missed by over 1 eV, and the worst by 3.9 eV. Sorted afterwards, those with a face that is said to be made neutral by a partly filled plane, or with a warning of a field, did no better than predicting no change, and those with a gap of over 6 eV were about 1.2 eV off. The work and the dipole are unchecked. About a fifth of the library was added after this comparison: most of its magnets, ordered alloys and semimetals, every crystal of over 24 atoms, and those with Pr, Nd or a noble gas.", "properties": {"valence offset": {"bar": "missed, with a mean error in a change of 0.92 eV, against a bar of 0.35 and 1.76 for predicting no change", "least_change_taken_as_resolved": "0.95 eV"}, "conduction offset": {"bar": "missed, with a mean error in a change of 0.70 eV, against a bar of 0.35 and 1.42 for predicting no change", "least_change_taken_as_resolved": "0.95 eV"}}}, "known_limit": "Where our DFT code holds a lanthanide's 4f shell in the core, it uses pslibrary's PAW files with an added f projector. That projector was set by agreement with VASP, so a repeat in VASP isn't wholly independent. Our DFT code often warns that a k-mesh, which is shifted off Γ, lacks the crystal's symmetry. For 107 bulk crystals with that warning, the HSE06 gaps were within 0.1 eV of VASP's. Its effect on the slabs is untested.", "warnings": ["Spin–orbit coupling may close or invert GeTe's gap, which these edges don't allow for, so they may be out by a few tenths of an eV.", "The 4f electrons of Tm are held in the core, as for a trivalent atom, by pslibrary's PAW files with an added f projector that was set by agreement with VASP.", "Only those faces of Tm₂O₃ that have small cells were tried, so it may have one of lower energy.", "Nothing tests how far the two crystals would react in time, or whether this interface could be grown. Other faces, endings or oxygen contents can give very different values."], "caution": "Some of these results are doubtful; see the notes after them.", "substrate": {"formula": "GeTe", "space_group": "Fm-3m", "lattice_lengths_A": [5.945, 5.945, 5.945], "face": "(110)", "cells_in_the_ending": 1, "outer_planes_before_relaxing": "GeTe, GeTe at 2.1 Å", "on_the_relaxed_bare_face": "each element's outermost atom lies at a depth of 0.0 Å for Te and 0.3 Å for Ge", "hse06_gap_eV": 0.28, "r2scan_rvv10_gap_without_spin_orbit_coupling_eV": 0.12, "spin_orbit_coupling_included": true, "bare_ionisation_energy_eV": 4.57, "bare_electron_affinity_eV": 4.28}, "film": {"formula": "Tm2O3", "space_group": "Ia-3", "lattice_lengths_A": [10.362, 10.362, 10.362], "face": "(110)", "cells_in_the_ending": 1, "outer_planes_before_relaxing": "Tm₃O₃, TmO₃ at 0.4 Å, TmO₃ at 1.9 Å, Tm₃O₂ at 2.2 Å", "on_the_relaxed_bare_face": "each element's outermost atom lies at a depth of 0.0 Å for O and 0.0 Å for Tm", "note": "The lattice lengths are the unstrained crystal's, and the bare levels the strained film's.", "hse06_gap_eV": 5.64, "r2scan_rvv10_gap_without_spin_orbit_coupling_eV": 4.57, "spin_orbit_coupling_included": true, "bare_ionisation_energy_eV": 6.03, "bare_electron_affinity_eV": 0.38}, "fit": "2 cells of Tm₂O₃(110) on 6 of GeTe(110), with [001] along [1-1-1], in 149.9 Å² and 332 atoms; the film is strained by −0.6% and −0.6% in the plane and +0.8% along its normal", "values": {"valence_offset_eV": -2.98, "conduction_offset_eV": 2.39, "work_of_separation_J_per_m2": 0.8, "shortest_distance_across_A": 1.87, "interface_dipole_eV": -1.52, "alignment": "straddling (type I), with the lower conduction edge in GeTe and the higher valence edge in GeTe"}, "standard_errors": {"work_of_separation_J_per_m2": 0.01, "valence_offset_eV": 0.05, "conduction_offset_eV": 0.05, "interface_dipole_eV": 0.05, "shortest_distance_across_A": 0.01}, "definitions": {"valence_offset_eV": "The film's valence edge less the substrate's.", "conduction_offset_eV": "The film's conduction edge less the substrate's.", "work_of_separation_J_per_m2": "The energy to part the interface into two relaxed slabs, with the film still strained.", "shortest_distance_across_A": "The shortest distance between an atom of the substrate and one of the film.", "interface_dipole_eV": "How far joining raises the film's levels against the substrate's, from where a common vacuum level puts them.", "standard_errors": "Rough allowances for tied endings, a field in a slab, charge in r²SCAN's bands or a semimetal's gap on the k-mesh. They aren't statistical, and leave out the method's own error."}, "search": ["the learned potential PET-MAD, with D3's dispersion, relaxed 32 placings of 2 pairs of endings, and has a work of separation of 0.86 J/m² for this one", "GeTe ends, before relaxing and in one cell of its face, in GeTe, GeTe at 2.1 Å", "Tm₂O₃ ends, before relaxing and in one cell of its face, in Tm₃O₃, TmO₃ at 0.4 Å, TmO₃ at 1.9 Å, Tm₃O₂ at 2.2 Å", "the potential has no spin, and was given Y in place of Tm"], "other_endings": ["in the same DFT with Tm₂O₃ ending in TmO₃, Tm₃O₂ at 0.4 Å, O at 0.6 Å, Tm₃O₃ at 2.0 Å, which ranks 0.02 J/m² behind: valence offset −3.08 eV, conduction offset +2.29 eV, dipole −1.42 eV and work of separation 0.78 J/m², with a bare ionisation energy of 6.22 eV for Tm₂O₃ and O–Ge nearest across (its joined cell's furthest atom, of Ge, moved 2.24 Å; less sure, for a rearranged joined cell)", "another pair of endings ties with the first, in this ranking or in the potential's alone, so its values could have come first"], "bonding": "shortest distance across 1.87 Å (O–Ge, the film's atom first); contacts within 1.17 times their covalent radii and 0.7 Å of both atoms' shortest: O–Ge 2.0 per nm² at 1.87–1.93 Å, Tm–Te 4.7 per nm² at 3.08–3.54 Å, Tm–Ge 2.0 per nm² at 3.23–3.58 Å", "structure": {"cell_A": [[8.407, 5.945, 0.0], [-8.407, 11.889, 0.0], [0.0, 0.0, 56.0]], "symbols": "Ge Te Ge Te Ge Te Ge Te Ge Te Ge Te Ge Te Ge Te Ge Te Ge Te Ge Te Ge Te Ge Te Ge Te Ge Te Ge Te Ge Te Ge Te Ge Te Ge Te Ge Te Ge Te Ge Te Ge Te Ge Te Ge Te Ge Te Ge Te Ge Te Ge Te Ge Te Ge Te Ge Te Ge Te Ge Te Ge Te Ge Te Ge Te Ge Te Ge Te Ge Te Ge Te Ge Te Ge Te Ge Te Ge Te Ge Te Ge Te Ge Te Ge Te Ge Te Ge Te Ge Te Ge Te Ge Te Ge Te Ge Te Ge Te Ge Te Ge Te Ge Te Ge Te Ge Te Ge Te Ge Te Ge Te O Tm O O Tm Tm O O Tm O Tm O O O Tm Tm O O O Tm O Tm O O Tm Tm O O Tm O Tm O O O Tm Tm O O O Tm O Tm O O Tm Tm O O Tm O Tm O O O Tm Tm O O O Tm O Tm O O Tm Tm O O Tm O Tm O O O Tm Tm O O O Tm O Tm O O Tm Tm O O Tm O Tm O O O Tm Tm O O O Tm O Tm O O Tm Tm O O Tm O Tm O O O Tm Tm O O O Tm O Tm O O Tm Tm O O Tm O Tm O O O Tm Tm O O O Tm O Tm O O Tm Tm O O Tm O Tm O O O Tm Tm O O O Tm O Tm O O Tm Tm O O Tm O Tm O O O Tm Tm O O O Tm O Tm O O Tm Tm O O Tm O Tm O O O Tm Tm O O O Tm", "substrate_atoms": 132, "positions_from_the_learned_potential_A": [[-4.2, 6.12, 7.74], [-4.2, 8.83, 7.44], [-2.1, 8.98, 9.33], [-2.1, 5.88, 9.57], [-4.2, 6.14, 11.86], [-4.2, 8.86, 11.77], [-2.1, 8.92, 13.81], [-2.1, 5.94, 13.81], [4.2, 11.89, 15.91], [-4.2, 8.92, 15.91], [-2.1, 8.92, 18.01], [-2.1, 5.94, 18.01], [-4.2, 5.94, 20.11], [-4.2, 8.92, 20.11], [-2.1, 8.92, 22.22], [-2.1, 5.94, 22.22], [-4.05, 6.13, 24.35], [-4.17, 8.92, 24.3], [-2.05, 8.96, 26.58], [-2.07, 6.11, 26.36], [-3.96, 5.95, 28.25], [-4.26, 9.09, 28.65], [-4.2, 12.06, 7.74], [-4.2, 14.77, 7.44], [-2.1, 14.93, 9.33], [-2.1, 11.82, 9.57], [-4.2, 12.08, 11.86], [-4.2, 14.81, 11.77], [-2.1, 14.86, 13.81], [-2.1, 11.89, 13.81], [-4.2, 11.89, 15.91], [-4.2, 14.86, 15.91], [-2.1, 14.86, 18.01], [-2.1, 11.89, 18.01], [-4.2, 11.89, 20.11], [-4.2, 14.86, 20.11], [-2.1, 14.86, 22.22], [-2.1, 11.89, 22.22], [-4.06, 12.02, 24.3], [4.14, 2.95, 24.23], [-2.08, 14.84, 26.45], [-2.22, 12.01, 26.53], [-4.29, 11.8, 28.3], [4.23, 3.16, 28.34], [0.0, 0.17, 7.74], [0.0, 2.89, 7.44], [2.11, 3.04, 9.33], [-6.3, 11.82, 9.57], [0.0, 0.19, 11.86], [-0.0, 2.92, 11.77], [2.1, 2.97, 13.81], [-6.31, 11.89, 13.81], [0.0, 0.0, 15.91], [0.0, 2.97, 15.91], [2.1, 2.97, 18.01], [-6.31, 11.89, 18.01], [0.0, 0.0, 20.11], [0.0, 2.97, 20.11], [2.1, 2.97, 22.22], [-6.31, 11.89, 22.22], [0.0, 17.68, 24.11], [-0.01, 3.05, 24.23], [2.17, 3.0, 26.5], [-6.35, 12.0, 26.46], [-0.0, 17.65, 28.27], [0.01, 3.04, 28.53], [0.0, 6.12, 7.74], [0.0, 8.83, 7.44], [2.11, 8.98, 9.33], [2.1, 5.88, 9.57], [0.0, 6.14, 11.86], [-0.0, 8.86, 11.77], [2.1, 8.92, 13.81], [2.1, 5.94, 13.81], [0.0, 5.94, 15.91], [-0.0, 8.92, 15.91], [2.1, 8.92, 18.01], [2.1, 5.94, 18.01], [0.0, 5.94, 20.11], [-0.0, 8.92, 20.11], [2.1, 8.92, 22.22], [2.1, 5.94, 22.22], [0.03, 5.79, 24.15], [-0.03, 8.99, 24.34], [2.16, 8.89, 26.49], [2.17, 6.07, 26.47], [-0.94, 5.34, 29.72], [0.16, 9.03, 28.53], [0.0, 12.06, 7.74], [0.0, 14.77, 7.44], [-6.3, 8.98, 9.33], [2.1, 11.82, 9.57], [0.0, 12.08, 11.86], [-0.0, 14.81, 11.77], [2.1, 14.86, 13.81], [2.1, 11.89, 13.81], [0.0, 11.89, 15.91], [-0.0, 14.86, 15.91], [2.1, 14.86, 18.01], [2.1, 11.89, 18.01], [0.0, 11.89, 20.11], [-0.0, 14.86, 20.11], [2.1, 14.86, 22.22], [2.1, 11.89, 22.22], [0.04, 11.74, 24.17], [0.02, 14.94, 24.26], [2.07, 14.83, 26.67], [2.13, 12.01, 26.81], [0.78, 11.64, 29.42], [-0.14, 14.9, 28.38], [4.21, 6.12, 7.74], [4.21, 8.83, 7.44], [-2.1, 3.04, 9.33], [6.31, 5.88, 9.57], [4.21, 6.14, 11.86], [4.2, 8.86, 11.77], [-2.1, 2.97, 13.81], [6.31, 5.94, 13.81], [4.2, 5.94, 15.91], [4.2, 8.92, 15.91], [6.31, 8.92, 18.01], [6.31, 5.94, 18.01], [4.2, 5.94, 20.11], [4.2, 8.92, 20.11], [6.31, 8.92, 22.22], [6.31, 5.94, 22.22], [4.07, 6.12, 24.31], [4.19, 8.92, 24.23], [-1.94, 3.06, 26.55], [6.31, 6.09, 26.52], [4.2, 5.89, 28.34], [4.29, 9.1, 28.38], [1.37, 13.08, 48.56], [3.31, 8.22, 48.4], [3.55, 10.37, 48.5], [-1.11, 6.79, 48.36], [1.33, 10.95, 48.21], [-2.82, 7.99, 48.15], [-4.7, 9.05, 48.35], [-0.84, 2.47, 47.99], [-0.62, 13.65, 47.99], [1.33, 8.68, 47.94], [2.52, 13.77, 46.82], [-1.83, 8.94, 46.53], [4.26, 8.41, 46.5], [-3.78, 6.96, 46.54], [4.21, 10.73, 46.41], [0.04, 16.66, 46.46], [-2.04, 4.45, 46.23], [2.07, 11.57, 46.25], [0.52, 14.51, 46.26], [6.49, 8.13, 46.12], [-7.1, 11.59, 44.81], [-3.04, 8.09, 44.7], [-5.26, 8.68, 44.73], [-0.46, 11.68, 44.53], [-0.75, 13.89, 44.46], [3.42, 7.94, 44.45], [-1.07, 7.16, 44.4], [3.7, 10.18, 44.25], [1.49, 10.76, 44.23], [5.53, 7.25, 44.13], [0.4, 16.68, 42.8], [-2.08, 4.31, 42.71], [-3.62, 7.28, 42.7], [0.51, 14.39, 42.64], [-5.74, 8.14, 42.55], [6.85, 8.12, 42.55], [2.24, 11.95, 42.45], [-5.85, 10.43, 42.39], [0.28, 9.9, 42.39], [4.36, 11.08, 42.29], [-2.81, 10.15, 41.02], [-0.88, 5.16, 40.95], [-0.72, 16.37, 40.94], [3.3, 9.89, 40.78], [-2.88, 7.94, 40.7], [1.33, 10.91, 40.7], [-0.64, 11.94, 40.63], [-5.03, 8.43, 40.46], [-4.87, 10.73, 40.45], [-2.94, 5.74, 40.38], [6.71, 7.77, 39.11], [2.37, 11.93, 39.02], [0.09, 14.37, 39.01], [0.41, 9.87, 38.95], [-0.02, 16.66, 38.86], [4.21, 10.73, 38.85], [-6.27, 10.41, 38.76], [-2.13, 8.61, 38.7], [4.74, 8.6, 38.69], [2.25, 14.06, 38.6], [-2.88, 5.65, 37.33], [1.18, 11.07, 37.26], [-1.03, 2.77, 37.24], [-4.67, 8.72, 37.09], [3.43, 7.94, 37.01], [-0.77, 13.89, 37.01], [3.12, 10.14, 36.93], [-0.52, 16.09, 36.77], [-2.73, 7.78, 36.76], [1.33, 13.21, 36.69], [4.58, 10.75, 35.34], [-6.3, 10.24, 35.26], [0.63, 10.29, 35.19], [4.7, 8.47, 35.21], [-1.54, 2.19, 35.1], [2.62, 14.04, 35.08], [-1.93, 8.96, 35.02], [-1.62, 4.5, 34.92], [-3.92, 6.94, 34.97], [0.12, 17.01, 34.84], [1.5, 13.05, 33.4], [3.38, 8.11, 33.46], [3.49, 10.42, 33.38], [-0.82, 6.91, 33.25], [1.31, 10.89, 33.17], [-2.86, 7.92, 33.19], [-4.82, 8.95, 33.14], [-0.9, 2.48, 32.91], [-0.67, 13.69, 32.78], [1.3, 8.69, 32.8], [2.64, 13.74, 31.56], [-1.76, 8.96, 31.56], [4.54, 8.45, 31.66], [-3.86, 6.69, 31.7], [4.19, 10.62, 31.25], [0.03, 16.66, 31.35], [-1.93, 4.46, 31.05], [2.01, 11.46, 30.82], [0.74, 14.66, 31.27], [6.47, 8.03, 31.02], [1.37, 4.16, 48.56], [-5.1, 11.19, 48.4], [-4.85, 13.35, 48.5], [-1.11, 15.71, 48.36], [1.33, 2.03, 48.21], [5.59, 5.01, 48.15], [3.71, 6.08, 48.35], [-0.84, 11.39, 47.99], [-0.62, 4.73, 47.99], [-7.08, 11.66, 47.94], [2.52, 4.86, 46.82], [6.57, 5.96, 46.53], [-4.14, 11.38, 46.5], [4.62, 3.99, 46.54], [-4.2, 13.7, 46.41], [0.04, 7.74, 46.46], [-2.04, 13.37, 46.23], [2.07, 2.65, 46.25], [0.52, 5.6, 46.26], [-1.92, 11.11, 46.12], [1.31, 8.61, 44.81], [5.37, 5.12, 44.7], [3.14, 5.7, 44.73], [-0.46, 2.77, 44.53], [-0.75, 4.97, 44.46], [-4.99, 10.91, 44.45], [-1.07, 16.08, 44.4], [-4.7, 13.15, 44.25], [1.49, 1.84, 44.23], [-2.87, 10.22, 44.13], [0.4, 7.76, 42.8], [-2.08, 13.23, 42.71], [4.78, 4.3, 42.7], [0.51, 5.47, 42.64], [2.67, 5.17, 42.55], [-1.56, 11.1, 42.55], [2.24, 3.04, 42.45], [2.56, 7.46, 42.39], [0.28, 0.98, 42.39], [-4.05, 14.06, 42.29], [5.6, 7.18, 41.02], [-0.88, 14.07, 40.95], [-0.72, 7.45, 40.94], [-5.11, 12.86, 40.78], [5.53, 4.97, 40.7], [1.33, 2.0, 40.7], [-0.64, 3.02, 40.63], [3.37, 5.46, 40.46], [3.54, 7.75, 40.45], [-2.94, 14.65, 40.38], [-1.7, 10.74, 39.11], [2.37, 3.01, 39.02], [0.09, 5.45, 39.01], [0.41, 0.96, 38.95], [-0.02, 7.74, 38.86], [-4.19, 13.7, 38.85], [2.14, 7.44, 38.76], [6.28, 5.64, 38.7], [-3.67, 11.57, 38.69], [2.25, 5.14, 38.6], [-2.88, 14.56, 37.33], [1.18, 2.16, 37.26], [-1.03, 11.69, 37.24], [3.74, 5.74, 37.09], [-4.98, 10.91, 37.01], [-0.77, 4.97, 37.01], [-5.29, 13.11, 36.93], [-0.52, 7.17, 36.77], [5.67, 4.81, 36.76], [1.33, 4.29, 36.69], [-3.78, 13.72, 35.33], [2.13, 7.28, 35.26], [0.58, 1.34, 35.23], [-3.69, 11.42, 35.21], [-1.53, 11.14, 35.07], [2.63, 5.13, 35.07], [6.43, 6.0, 34.99], [-1.58, 13.42, 34.9], [4.48, 3.98, 34.93], [0.16, 8.11, 34.87], [1.37, 4.22, 33.44], [-5.07, 11.1, 33.46], [-4.91, 13.37, 33.45], [-0.91, 15.86, 33.2], [1.33, 1.97, 33.16], [5.5, 4.99, 33.09], [3.47, 5.97, 33.06], [-0.85, 11.37, 32.9], [-0.69, 4.75, 32.95], [-7.16, 11.66, 32.83], [2.51, 4.64, 31.5], [6.64, 5.95, 31.36], [-4.11, 11.35, 31.52], [4.48, 3.82, 31.63], [-4.25, 13.62, 31.28], [-0.01, 7.83, 31.4], [-2.07, 13.24, 31.21], [2.03, 2.55, 31.18], [0.47, 5.66, 30.96], [-2.09, 11.06, 31.07]], "relaxed_positions_A": [[-4.2, 6.12, 7.74], [-4.2, 8.83, 7.44], [-2.1, 8.98, 9.33], [-2.1, 5.88, 9.57], [-4.2, 6.14, 11.86], [-4.2, 8.86, 11.77], [-2.1, 8.92, 13.81], [-2.1, 5.94, 13.81], [4.2, 11.89, 15.91], [-4.2, 8.92, 15.91], [-2.1, 8.92, 18.01], [-2.1, 5.94, 18.01], [-4.2, 5.94, 20.11], [-4.2, 8.92, 20.11], [-2.1, 8.92, 22.22], [-2.1, 5.94, 22.22], [-4.04, 5.82, 24.33], [-4.18, 8.95, 24.32], [-2.03, 8.88, 26.59], [-2.06, 6.02, 26.34], [-3.96, 5.92, 28.24], [-4.26, 9.0, 28.7], [-4.2, 12.06, 7.74], [-4.2, 14.77, 7.44], [-2.1, 14.93, 9.33], [-2.1, 11.82, 9.57], [-4.2, 12.08, 11.86], [-4.2, 14.81, 11.77], [-2.1, 14.86, 13.81], [-2.1, 11.89, 13.81], [-4.2, 11.89, 15.91], [-4.2, 14.86, 15.91], [-2.1, 14.86, 18.01], [-2.1, 11.89, 18.01], [-4.2, 11.89, 20.11], [-4.2, 14.86, 20.11], [-2.1, 14.86, 22.22], [-2.1, 11.89, 22.22], [-4.06, 11.71, 24.31], [4.14, 3.02, 24.26], [-2.09, 14.75, 26.47], [-2.18, 11.91, 26.53], [-4.29, 11.73, 28.29], [4.24, 3.07, 28.36], [0.0, 0.17, 7.74], [0.0, 2.89, 7.44], [2.11, 3.04, 9.33], [-6.3, 11.82, 9.57], [0.0, 0.19, 11.86], [-0.0, 2.92, 11.77], [2.1, 2.97, 13.81], [-6.31, 11.89, 13.81], [0.0, 0.0, 15.91], [0.0, 2.97, 15.91], [2.1, 2.97, 18.01], [-6.31, 11.89, 18.01], [0.0, 0.0, 20.11], [0.0, 2.97, 20.11], [2.1, 2.97, 22.22], [-6.31, 11.89, 22.22], [0.0, 17.63, 24.1], [-0.01, 3.01, 24.25], [2.19, 2.93, 26.51], [-6.34, 11.92, 26.43], [0.03, 17.56, 28.26], [0.0, 2.97, 28.61], [0.0, 6.12, 7.74], [0.0, 8.83, 7.44], [2.11, 8.98, 9.33], [2.1, 5.88, 9.57], [0.0, 6.14, 11.86], [-0.0, 8.86, 11.77], [2.1, 8.92, 13.81], [2.1, 5.94, 13.81], [0.0, 5.94, 15.91], [0.0, 8.92, 15.91], [2.1, 8.92, 18.01], [2.1, 5.94, 18.01], [0.0, 5.94, 20.11], [0.0, 8.92, 20.11], [2.1, 8.92, 22.22], [2.1, 5.94, 22.22], [0.03, 5.75, 24.13], [-0.02, 8.96, 24.35], [2.22, 8.81, 26.52], [2.17, 5.99, 26.5], [-0.92, 5.31, 29.74], [0.21, 8.93, 28.53], [0.0, 12.06, 7.74], [0.0, 14.77, 7.44], [-6.3, 8.98, 9.33], [2.1, 11.82, 9.57], [0.0, 12.08, 11.86], [-0.0, 14.81, 11.77], [2.1, 14.86, 13.81], [2.1, 11.89, 13.81], [0.0, 11.89, 15.91], [0.0, 14.86, 15.91], [2.1, 14.86, 18.01], [2.1, 11.89, 18.01], [0.0, 11.89, 20.11], [0.0, 14.86, 20.11], [2.1, 14.86, 22.22], [2.1, 11.89, 22.22], [0.01, 11.72, 24.14], [0.01, 14.88, 24.25], [2.11, 14.76, 26.73], [2.1, 11.94, 26.86], [0.81, 11.54, 29.45], [-0.14, 14.84, 28.39], [4.21, 6.12, 7.74], [4.21, 8.83, 7.44], [-2.1, 3.04, 9.33], [6.31, 5.88, 9.57], [4.21, 6.14, 11.86], [4.2, 8.86, 11.77], [-2.1, 2.97, 13.81], [6.31, 5.94, 13.81], [4.2, 5.94, 15.91], [4.2, 8.92, 15.91], [6.31, 8.92, 18.01], [6.31, 5.94, 18.01], [4.2, 5.94, 20.11], [4.2, 8.92, 20.11], [6.31, 8.92, 22.22], [6.31, 5.94, 22.22], [4.07, 5.82, 24.31], [4.21, 8.97, 24.24], [-1.93, 3.01, 26.64], [6.34, 6.03, 26.51], [4.23, 5.81, 28.32], [4.29, 9.02, 28.44], [1.36, 13.05, 48.32], [3.3, 8.19, 48.16], [3.55, 10.35, 48.26], [-1.11, 6.77, 48.12], [1.33, 10.92, 47.97], [-2.83, 7.96, 47.91], [-4.71, 9.03, 48.11], [-0.84, 2.44, 47.75], [-0.63, 13.62, 47.75], [1.32, 8.66, 47.7], [2.51, 13.75, 46.58], [-1.84, 8.91, 46.29], [4.26, 8.39, 46.26], [-3.79, 6.94, 46.3], [4.2, 10.71, 46.17], [0.03, 16.63, 46.22], [-2.04, 4.43, 45.99], [2.07, 11.55, 46.01], [0.51, 14.49, 46.02], [6.48, 8.11, 45.88], [-7.1, 11.56, 44.57], [-3.04, 8.07, 44.46], [-5.27, 8.65, 44.49], [-0.47, 11.66, 44.29], [-0.76, 13.86, 44.22], [3.41, 7.91, 44.21], [-1.08, 7.14, 44.16], [3.7, 10.15, 44.01], [1.48, 10.74, 43.99], [5.53, 7.22, 43.89], [0.4, 16.66, 42.56], [-2.09, 4.29, 42.47], [-3.63, 7.25, 42.46], [0.5, 14.37, 42.4], [-5.74, 8.12, 42.31], [6.84, 8.1, 42.31], [2.23, 11.93, 42.21], [-5.86, 10.41, 42.15], [0.27, 9.87, 42.15], [4.35, 11.06, 42.06], [-2.82, 10.12, 40.78], [-0.89, 5.13, 40.71], [-0.73, 16.34, 40.7], [3.29, 9.86, 40.54], [-2.88, 7.92, 40.46], [1.32, 10.89, 40.46], [-0.65, 11.91, 40.39], [-5.04, 8.41, 40.22], [-4.88, 10.7, 40.21], [-2.95, 5.71, 40.14], [6.7, 7.75, 38.87], [2.37, 11.9, 38.78], [0.09, 14.34, 38.77], [0.41, 9.85, 38.71], [-0.03, 16.63, 38.62], [4.21, 10.71, 38.61], [-6.27, 10.38, 38.52], [-2.14, 8.58, 38.46], [4.73, 8.57, 38.45], [2.24, 14.04, 38.36], [-2.88, 5.62, 37.09], [1.18, 11.05, 37.02], [-1.03, 2.75, 37.0], [-4.68, 8.69, 36.85], [3.42, 7.92, 36.77], [-0.78, 13.86, 36.77], [3.11, 10.11, 36.69], [-0.53, 16.06, 36.53], [-2.74, 7.76, 36.52], [1.32, 13.18, 36.45], [4.6, 10.72, 35.18], [-6.32, 10.23, 35.1], [0.58, 10.24, 35.05], [4.7, 8.45, 35.05], [-1.56, 2.17, 34.93], [2.65, 14.04, 34.94], [-1.94, 8.96, 34.88], [-1.64, 4.46, 34.76], [-3.92, 6.91, 34.81], [0.11, 17.02, 34.7], [1.52, 12.99, 33.33], [3.33, 8.09, 33.37], [3.43, 10.39, 33.31], [-0.86, 6.88, 33.17], [1.3, 10.86, 33.09], [-2.88, 7.93, 33.08], [-4.82, 8.94, 33.05], [-0.84, 2.5, 32.84], [-0.62, 13.69, 32.74], [1.27, 8.67, 32.7], [2.62, 13.67, 31.57], [-1.73, 9.01, 31.57], [4.58, 8.47, 31.7], [-3.87, 6.67, 31.68], [4.21, 10.61, 31.28], [-0.01, 16.62, 31.36], [-1.93, 4.44, 31.08], [2.06, 11.41, 30.82], [0.78, 14.67, 31.31], [6.47, 8.03, 31.05], [1.36, 4.14, 48.32], [-5.11, 11.16, 48.16], [-4.86, 13.32, 48.26], [-1.11, 15.68, 48.12], [1.33, 2.01, 47.97], [5.58, 4.99, 47.91], [3.7, 6.06, 48.11], [-0.84, 11.36, 47.75], [-0.63, 4.71, 47.75], [-7.08, 11.63, 47.7], [2.51, 4.83, 46.58], [6.57, 5.94, 46.29], [-4.15, 11.36, 46.26], [4.62, 3.97, 46.3], [-4.21, 13.68, 46.17], [0.03, 7.72, 46.22], [-2.04, 13.34, 45.99], [2.07, 2.63, 46.01], [0.51, 5.57, 46.02], [-1.92, 11.08, 45.88], [1.3, 8.59, 44.57], [5.36, 5.09, 44.46], [3.14, 5.68, 44.49], [-0.47, 2.74, 44.29], [-0.76, 4.95, 44.22], [-4.99, 10.88, 44.21], [-1.08, 16.06, 44.16], [-4.71, 13.12, 44.01], [1.48, 1.82, 43.99], [-2.88, 10.19, 43.89], [0.4, 7.74, 42.56], [-2.09, 13.2, 42.47], [4.78, 4.28, 42.46], [0.5, 5.45, 42.4], [2.66, 5.15, 42.31], [-1.56, 11.07, 42.31], [2.23, 3.01, 42.21], [2.55, 7.44, 42.15], [0.27, 0.96, 42.15], [-4.06, 14.03, 42.06], [5.59, 7.15, 40.78], [-0.89, 14.05, 40.71], [-0.73, 7.43, 40.7], [-5.12, 12.84, 40.54], [5.52, 4.95, 40.46], [1.32, 1.97, 40.46], [-0.65, 3.0, 40.39], [3.37, 5.44, 40.22], [3.53, 7.73, 40.21], [-2.95, 14.63, 40.14], [-1.71, 10.72, 38.87], [2.37, 2.99, 38.78], [0.09, 5.42, 38.77], [0.41, 0.93, 38.71], [-0.03, 7.71, 38.62], [-4.2, 13.68, 38.61], [2.13, 7.41, 38.52], [6.27, 5.61, 38.46], [-3.68, 11.55, 38.45], [2.24, 5.12, 38.36], [-2.88, 14.54, 37.09], [1.18, 2.13, 37.02], [-1.03, 11.66, 37.0], [3.73, 5.72, 36.85], [-4.99, 10.89, 36.77], [-0.78, 4.94, 36.77], [-5.29, 13.08, 36.69], [-0.53, 7.14, 36.53], [5.67, 4.79, 36.52], [1.32, 4.27, 36.45], [-3.78, 13.69, 35.17], [2.1, 7.27, 35.11], [0.54, 1.31, 35.09], [-3.69, 11.4, 35.03], [-1.55, 11.12, 34.92], [2.66, 5.13, 34.93], [6.43, 5.99, 34.86], [-1.6, 13.38, 34.76], [4.48, 3.95, 34.78], [0.14, 8.11, 34.72], [1.4, 4.18, 33.36], [-5.11, 11.08, 33.35], [-4.96, 13.33, 33.38], [-0.94, 15.84, 33.14], [1.33, 1.95, 33.07], [5.49, 5.0, 33.01], [3.49, 5.98, 32.99], [-0.81, 11.4, 32.83], [-0.63, 4.73, 32.88], [-7.18, 11.66, 32.73], [2.52, 4.6, 31.51], [6.66, 5.98, 31.39], [-4.05, 11.39, 31.53], [4.48, 3.81, 31.63], [-4.22, 13.64, 31.32], [-0.05, 7.79, 31.38], [-2.07, 13.26, 31.26], [2.1, 2.55, 31.17], [0.51, 5.64, 30.99], [-2.06, 11.1, 31.1]], "largest_force_eV_per_A": 0.026}, "notes_on_the_results": {"warnings": ["The joined cell has rearranged, moving an atom of Ge in GeTe by 1.7 Å, and another search could end elsewhere.", "The crystals have begun to react or mix, and the values include that. These atoms have lost at least half of their shortest bonds to their own crystal, and are bonded to the other: 1 Ge of GeTe (from Te to O)."]}, "run_times": ["structure search with the learned potential PET-MAD and D3 (332 atoms): 855 s on 16 vCPUs (AMD EPYC).", "r²SCAN+rVV10 potentials and edges of a bulk crystal in our DFT code, 2 runs (2 to 40 atoms): 3 to 13 s each on 16 vCPUs (AMD EPYC).", "HSE06 band edges of a bulk crystal in our DFT code (2 atoms): 5 s on 16 vCPUs (AMD EPYC).", "HSE06 band edges of a bulk crystal in our DFT code (40 atoms): 82 s on 60 vCPUs (AMD EPYC).", "r²SCAN+rVV10 relaxation of a slab in our DFT code, 2 runs (332 atoms): 2,102 to 2,658 s each on 60 vCPUs (AMD EPYC, Intel Xeon).", "r²SCAN+rVV10 single point of a slab in our DFT code, 2 runs (332 atoms): 522 to 761 s each on 60 vCPUs (AMD EPYC, Intel Xeon).", "r²SCAN+rVV10 relaxation of a slab in our DFT code, 3 runs (132 to 200 atoms): 174 to 588 s each on 16 vCPUs (AMD EPYC, Intel Xeon).", "r²SCAN+rVV10 single point of a slab in our DFT code, 3 runs (132 to 200 atoms): 77 to 128 s each on 16 vCPUs (AMD EPYC, Intel Xeon)."]}